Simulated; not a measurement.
{"series": "The cleavage of zinc-blende crystals on (1 1 0), with H between sites, 1 in 1 cell", "what_changes": "the crystal", "about": "These values are gathered from the members' own records, and the series may have further members that aren't given here. A pair of members is compared in the methods that have both. The methods disagree on it if two put it in opposite orders, each by more than any stated margin, and it's otherwise too close to tell if one is within that margin. Signs are counted likewise. A percentage is null where the mean size is within the margin. Agreement between methods doesn't show that they're right.", "quantities": [{"quantity": "the change in the relaxed work of separation, in eV for each guest", "methods_and_checks": ["The work of separation is the energy to part the crystal at a cut, per unit area, and so is the sum of the two new faces' energies. The rigid one moves the two sides apart with no atom relaxed, and the traction is its slope with the opening. The relaxed work's change for each guest is the guest's energy on the new face less that in the crystal, which is the segregation energy in Rice and Wang's theory of embrittlement. A negative one weakens the crystal. The number of guests is fixed, as in a fast fracture, and every cell is neutral. r²SCAN relaxed a member in VASP 6.6.1 (a patched build), and any other functional is a single point on its structures, strained to its own lattice but for HSE06 and r²SCAN+rVV10. Values of this sort haven't been checked against measurements."], "members": [{"member": "GaAs", "note": "From either of two starts, a single point for PBEsol's value kept under half the moments of the state that it repeats, so it may be another magnetic state's.", "r2SCAN": -1.14, "PBEsol": -0.82, "r2SCAN+rVV10": -1.17, "HSE06": -1.19}, {"member": "InP", "note": "From either of two starts, a single point for PBEsol's value kept under half the moments of the state that it repeats, so it may be another magnetic state's.", "r2SCAN": -1.31, "PBEsol": -1.0, "r2SCAN+rVV10": -1.3, "HSE06": -1.36}], "agreement": {"margin": 0.03, "all methods": {"on_each_member's_sign": {"agree": 2, "disagree": 0}, "on_each_pair's_order": {"agree": 1, "disagree": 0}}, "PBEsol against r2SCAN": {"on_each_member's_sign": {"agree": 2, "disagree": 0}, "on_each_pair's_order": {"agree": 1, "disagree": 0}, "mean_difference": 0.315, "mean_absolute_difference_as_percent_of_the_mean_size": 25.7, "mean_absolute_difference_in_changes_between_members_as_percent_of_their_mean_size": 5.9}, "r2SCAN+rVV10 against r2SCAN": {"on_each_member's_sign": {"agree": 2, "disagree": 0}, "on_each_pair's_order": {"agree": 1, "disagree": 0}, "mean_difference": -0.01, "mean_absolute_difference_as_percent_of_the_mean_size": 1.6, "mean_absolute_difference_in_changes_between_members_as_percent_of_their_mean_size": 23.5}, "HSE06 against r2SCAN": {"on_each_member's_sign": {"agree": 2, "disagree": 0}, "on_each_pair's_order": {"agree": 1, "disagree": 0}, "mean_difference": -0.05, "mean_absolute_difference_as_percent_of_the_mean_size": 4.1, "mean_absolute_difference_in_changes_between_members_as_percent_of_their_mean_size": 0.0}}}, {"quantity": "the change in the peak of the rigid traction, in per cent", "methods_and_checks": ["The work of separation is the energy to part the crystal at a cut, per unit area, and so is the sum of the two new faces' energies. The rigid one moves the two sides apart with no atom relaxed, and the traction is its slope with the opening. The relaxed work's change for each guest is the guest's energy on the new face less that in the crystal, which is the segregation energy in Rice and Wang's theory of embrittlement. A negative one weakens the crystal. The number of guests is fixed, as in a fast fracture, and every cell is neutral. r²SCAN relaxed a member in VASP 6.6.1 (a patched build), and any other functional is a single point on its structures, strained to its own lattice but for HSE06 and r²SCAN+rVV10. Values of this sort haven't been checked against measurements."], "members": [{"member": "GaAs", "note": "From either of two starts, a single point for PBEsol's value kept under half the moments of the state that it repeats, so it may be another magnetic state's.", "r2SCAN": -29.0, "PBEsol": -29.1, "r2SCAN+rVV10": -28.3}, {"member": "InP", "note": "From either of two starts, a single point for PBEsol's value kept under half the moments of the state that it repeats, so it may be another magnetic state's.", "r2SCAN": -20.5, "PBEsol": -18.8, "r2SCAN+rVV10": -19.1}], "agreement": {"margin": 1.0, "all methods": {"on_each_member's_sign": {"agree": 2, "disagree": 0}, "on_each_pair's_order": {"agree": 1, "disagree": 0}}, "PBEsol against r2SCAN": {"on_each_member's_sign": {"agree": 2, "disagree": 0}, "on_each_pair's_order": {"agree": 1, "disagree": 0}, "mean_difference": 0.8, "mean_absolute_difference_as_percent_of_the_mean_size": 3.6, "mean_absolute_difference_in_changes_between_members_as_percent_of_their_mean_size": 21.2}, "r2SCAN+rVV10 against r2SCAN": {"on_each_member's_sign": {"agree": 2, "disagree": 0}, "on_each_pair's_order": {"agree": 1, "disagree": 0}, "mean_difference": 1.05, "mean_absolute_difference_as_percent_of_the_mean_size": 4.2, "mean_absolute_difference_in_changes_between_members_as_percent_of_their_mean_size": 8.2}}}]}